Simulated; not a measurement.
{"property": "how strain changes a point defect's energies", "host": "bixbyite In2O3", "formula": "In2O3", "defect": "C on a site of O paired with Ga on a site of In", "symbol": "C_O–Ga_In", "method": "Plane-wave PAW DFT, in a supercell of 160 sites with one k-point away from Γ, Gaussian smearing of 0.01 eV and no symmetry, at 0 K and without vibrations, dispersion or spin–orbit coupling. Each charge starts from its own lowest site, structure and spin, which a search of many sites, rebonded shapes and random moves had found in r²SCAN and HSE06, without strain and with an older build. HSE06 relaxed the atoms to 0.005 eV/Å without strain, and to 0.01 at each strain of the series. DD-r²SCAN and r²SCAN each moved the atoms again, without strain. Each method has its own lattice and elastic constants, and its cutoff's middle is 510 eV in HSE06, 570 eV in DD-r²SCAN and 570 eV in r²SCAN. DD-r²SCAN is a dielectric-dependent global hybrid on r²SCAN, whose 23.2% of exact exchange is the inverse of r²SCAN's optical permittivity. Each relaxed cell was searched for lower electronic states, with an open shell's net spin held. A strained one starts from the unstrained structure and magnetic order, so another form may come lower under strain. Dipoles come from the stress less the perfect supercell's, averaged over the defect's own symmetry. Charged formation energies have Kumagai and Oba's correction, with r²SCAN's static permittivity and its slope in the strain. Their dipoles take the band edge's own slope, in place of the program's estimated offset.", "known_error": "Against measurements, and as a share of their mean size, HSE06 missed the volumes of 12 dopants in Si, Ge, GaAs and diamond by 20% on average, the pressure shifts of 16 levels in Si, Ge, GaAs and InP by 19%, and the traceless dipoles of 6 defects in Si and diamond by 26%, with every clear sign right. Most of those levels' shifts are largely the band's own. No other host was checked, and so no oxide or nitride.", "definitions": "Strain and stress are positive in tension. The conventional cell's a lies along x and its b in the plane of x and y, and tensors are listed as xx, yy, zz, yz, xz and xy. The elastic dipole is minus the formation energy's slope in the strain, with the atoms' chemical potentials fixed. The relaxation volume is that energy's slope in the pressure, where 1 Å³ is 6.24 meV/GPa. It's the crystal's change of volume at a fixed number of sites. An atom's listed neighbours are only its nearest, and may leave out bonds that are over about a tenth longer. A charged defect's values depend on where its electrons go, and have the Fermi level tied to the valence band's top unless they name the conduction band. Where a strain splits either edge, dipoles and slopes take its mean, while the series takes the highest valence state and the lowest conduction one. Under biaxial strain the crystal is a film on the named plane with a free face, and under uniaxial stress a bar along the named direction with free sides, both by linear elasticity. Slopes are for the printed orientation under each equivalent plane or direction. The series takes at each sign the one that lowers the energy most, as if the defect could turn. Each charge is oriented and turned by itself, so the difference of two charges' printed slopes needn't be a level's. The values hold only for the printed form and its copies under the host's symmetry. Any form on an unlike site or along an unlike bond wasn't strained, though it can lie close in energy and have slopes of the other sign.", "notes": ["By the search it can also take the charge +6, at which it wasn't strained.", "All the methods share a supercell and k-point that needn't have the host's symmetry. Where an unpaired electron has nearly equal orbitals to choose from, that can pick one or turn the dipole.", "In HSE06 the correction for the charge's images gives +6 Å³ of the relaxation volume of the charge +4, which is less sure for that."], "host_crystal": {"space_group": "Ia-3", "a_b_c_Å": {"HSE06": [10.139, 10.139, 10.139], "DD-r²SCAN": [10.079, 10.079, 10.079], "r²SCAN": [10.157, 10.157, 10.157]}, "volume_per_atom_Å3": {"HSE06": 13.03, "DD-r²SCAN": 12.8, "r²SCAN": 13.1}, "bulk_modulus_GPa": {"HSE06": 171, "DD-r²SCAN": 186, "r²SCAN": 169}, "elastic_constants_in_HSE06_GPa": {"C11": 260, "C12": 127, "C44": 67}, "band_gap_eV": {"HSE06": 2.64, "DD-r²SCAN": 3.67, "r²SCAN": 1.67}, "gap_under_pressure_meV_per_GPa": {"HSE06": 37.1, "DD-r²SCAN": 35.6, "r²SCAN": 33.7}, "dipole_to_add_per_unit_charge_for_the_conduction_band_in_HSE06_eV": [6.3, 6.3, 6.3, 0.0, 0.0, 0.0]}, "states": [{"charge": 4, "net_spin_μB": 0, "structure_in_HSE06": {"point_group_within_0.1_Å": "1", "in_words": "One C lies between the sites, with 2 O at 1.26 Å and 1 Ga at 1.91 Å. One Ga has 3 O at 1.84 to 1.86 Å and 1 C at 1.91 Å, and lies 0.78 Å from a site of In, which in the perfect crystal has 6 neighbours at a mean 2.19 Å. A site of O, which in the perfect crystal has 4 neighbours at a mean 2.18 Å, is empty, with 3 In at 2.33 to 2.41 Å and 1 Ga at 2.43 Å from its middle. The host's other largest moves are O by 0.49 Å, O by 0.38 Å and O by 0.30 Å.", "nearest_atoms_Å": ["C -0.40 0.36 1.27", "Ga -0.73 0.60 -0.60", "O -1.17 -0.42 1.89", "O 0.50 1.06 1.81", "O -2.12 1.77 -0.86", "O -1.53 -0.98 -1.14", "O 0.69 1.65 -1.17", "In 2.18 -2.63 0.55", "In -0.18 -2.23 -2.24", "In 2.17 0.50 -2.28", "O 0.67 -3.42 -0.71"]}, "Bader_charges_and_volumes_in_HSE06": "C +1.33 e and 7.4 Å³; Ga +1.77 e and 9.4 Å³; the perfect host's In +1.97 e and 12.1 Å³; the perfect host's O -1.32 e and 13.6 Å³", "elastic_dipole_eV": {"HSE06": [15.9, 15.4, 24.9, -2.8, 2.4, -2.7], "DD-r²SCAN": [16.1, 15.5, 25.1, -2.7, 2.3, -2.7], "r²SCAN": [15.8, 15.3, 24.7, -2.4, 2.3, -2.3]}, "relaxation_volume_Å3": {"HSE06": 17.6, "DD-r²SCAN": 16.3, "r²SCAN": 17.6}, "relaxation_volume_with_the_Fermi_level_at_the_conduction_band_Å3": {"HSE06": 41.3, "DD-r²SCAN": 39.1, "r²SCAN": 39.2}, "slopes_of_the_formation_energy": {"meV_per_%_of_biaxial_strain": {"(0 0 1)": {"HSE06": -70, "DD-r²SCAN": -62, "r²SCAN": -63}, "(0 1 0)": {"HSE06": -258, "DD-r²SCAN": -256, "r²SCAN": -253}, "(1 0 0)": {"HSE06": -248, "DD-r²SCAN": -244, "r²SCAN": -242}}, "meV_per_%_of_strain_under_uniaxial_stress": {"[1 1 0]": {"HSE06": 12, "DD-r²SCAN": 13, "r²SCAN": 9}, "[1 -1 0]": {"HSE06": -60, "DD-r²SCAN": -56, "r²SCAN": -52}, "[1 0 -1]": {"HSE06": -56, "DD-r²SCAN": -58, "r²SCAN": -56}, "[1 0 1]": {"HSE06": -118, "DD-r²SCAN": -118, "r²SCAN": -116}, "[0 1 -1]": {"HSE06": -121, "DD-r²SCAN": -119, "r²SCAN": -114}, "[0 1 1]": {"HSE06": -47, "DD-r²SCAN": -49, "r²SCAN": -50}}}}, {"charge": 3, "net_spin_μB": 1, "structure_in_HSE06": {"point_group_within_0.04_Å": "1", "in_words": "One C lies between the sites, with 2 O at 1.26 Å and 1 Ga at 1.91 Å. One Ga has 3 O at 1.86 Å and 1 C at 1.91 Å, and lies 0.77 Å from a site of In, which in the perfect crystal has 6 neighbours at a mean 2.19 Å. A site of O, which in the perfect crystal has 4 neighbours at a mean 2.18 Å, is empty, with 3 In at 2.24 to 2.35 Å and 1 Ga at 2.38 Å from its middle. The host's other largest moves are O by 0.49 Å and O by 0.39 Å. The largest moments, in μB, are 0.12 on In and 0.10 on In.", "nearest_atoms_Å": ["C -0.41 0.37 1.27", "Ga -0.70 0.59 -0.60", "O -1.20 -0.41 1.89", "O 0.47 1.07 1.84", "O -2.12 1.76 -0.85", "O -1.57 -0.97 -1.14", "O 0.68 1.70 -1.16", "In 2.14 -2.56 0.50", "In 2.15 0.43 -2.21", "In -0.15 -2.20 -2.21"]}, "Bader_charges_and_volumes_in_HSE06": "C +1.31 e and 7.3 Å³; Ga +1.74 e and 9.5 Å³", "elastic_dipole_eV": {"HSE06": [13.6, 13.3, 24.0, -1.4, 2.4, -2.8], "DD-r²SCAN": [11.1, 11.0, 22.4, -0.7, 2.3, -2.8], "r²SCAN": [15.8, 15.1, 25.4, -1.7, 2.5, -2.3]}, "relaxation_volume_Å3": {"HSE06": 15.9, "DD-r²SCAN": 12.8, "r²SCAN": 17.8}, "relaxation_volume_with_the_Fermi_level_at_the_conduction_band_Å3": {"HSE06": 33.7, "DD-r²SCAN": 29.9, "r²SCAN": 34.0}, "slopes_of_the_formation_energy": {"meV_per_%_of_biaxial_strain": {"(0 0 1)": {"HSE06": -34, "DD-r²SCAN": 5, "r²SCAN": -55}, "(0 1 0)": {"HSE06": -247, "DD-r²SCAN": -224, "r²SCAN": -261}, "(1 0 0)": {"HSE06": -241, "DD-r²SCAN": -221, "r²SCAN": -248}}, "meV_per_%_of_strain_under_uniaxial_stress": {"[1 1 0]": {"HSE06": 25, "DD-r²SCAN": 39, "r²SCAN": 11}, "[1 -1 0]": {"HSE06": -48, "DD-r²SCAN": -35, "r²SCAN": -49}, "[1 0 -1]": {"HSE06": -52, "DD-r²SCAN": -47, "r²SCAN": -56}, "[1 0 1]": {"HSE06": -115, "DD-r²SCAN": -107, "r²SCAN": -122}, "[0 1 -1]": {"HSE06": -100, "DD-r²SCAN": -85, "r²SCAN": -107}, "[0 1 1]": {"HSE06": -63, "DD-r²SCAN": -67, "r²SCAN": -62}}}}, {"charge": 2, "net_spin_μB": 0, "structure_in_HSE06": {"point_group_within_0.1_Å": "1", "in_words": "One C lies between the sites, with 2 O at 1.27 Å and 1 Ga at 1.91 Å. One Ga has 3 O at 1.87 to 1.89 Å and 1 C at 1.91 Å, and lies 0.74 Å from a site of In, which in the perfect crystal has 6 neighbours at a mean 2.19 Å. A site of O, which in the perfect crystal has 4 neighbours at a mean 2.18 Å, is empty, with 2 In at 2.08 to 2.11 Å, 1 In at 2.28 Å and 1 Ga at 2.32 Å from its middle. The host's other largest moves are O by 0.47 Å and O by 0.43 Å.", "nearest_atoms_Å": ["C -0.44 0.38 1.28", "Ga -0.66 0.57 -0.60", "O -1.24 -0.39 1.89", "O 0.43 1.09 1.87", "O 0.67 1.77 -1.14", "O -1.60 -0.96 -1.14", "O -2.11 1.76 -0.83", "In 2.08 -2.43 0.40", "In 2.12 0.27 -2.06", "In -0.11 -2.17 -2.17"]}, "Bader_charges_and_volumes_in_HSE06": "C +1.30 e and 7.1 Å³; Ga +1.71 e and 9.5 Å³", "elastic_dipole_eV": {"HSE06": [8.9, 8.8, 21.5, 1.1, 2.2, -3.1], "DD-r²SCAN": [6.7, 6.5, 19.9, 2.0, 2.3, -3.1], "r²SCAN": [12.6, 12.1, 24.0, -0.1, 2.5, -2.5]}, "relaxation_volume_Å3": {"HSE06": 12.2, "DD-r²SCAN": 9.5, "r²SCAN": 15.4}, "relaxation_volume_with_the_Fermi_level_at_the_conduction_band_Å3": {"HSE06": 24.1, "DD-r²SCAN": 20.9, "r²SCAN": 26.2}, "slopes_of_the_formation_energy": {"meV_per_%_of_biaxial_strain": {"(0 0 1)": {"HSE06": 33, "DD-r²SCAN": 69, "r²SCAN": -7}, "(0 1 0)": {"HSE06": -219, "DD-r²SCAN": -200, "r²SCAN": -245}, "(1 0 0)": {"HSE06": -216, "DD-r²SCAN": -197, "r²SCAN": -235}}, "meV_per_%_of_strain_under_uniaxial_stress": {"[1 1 0]": {"HSE06": 52, "DD-r²SCAN": 64, "r²SCAN": 31}, "[1 -1 0]": {"HSE06": -30, "DD-r²SCAN": -17, "r²SCAN": -36}, "[1 0 -1]": {"HSE06": -45, "DD-r²SCAN": -39, "r²SCAN": -50}, "[1 0 1]": {"HSE06": -103, "DD-r²SCAN": -98, "r²SCAN": -116}, "[0 1 -1]": {"HSE06": -58, "DD-r²SCAN": -42, "r²SCAN": -81}, "[0 1 1]": {"HSE06": -88, "DD-r²SCAN": -94, "r²SCAN": -79}}}}], "levels": [{"transition": "(+4/+3)", "above_the_valence_band_eV": {"HSE06": 2.13, "DD-r²SCAN": 2.6, "r²SCAN": 1.29}, "growth_of_its_distance_from_the_valence_band_meV_per_GPa": {"HSE06": -11, "DD-r²SCAN": -22, "r²SCAN": 1}, "growth_of_its_distance_from_the_conduction_band_meV_per_GPa": {"HSE06": 48, "DD-r²SCAN": 58, "r²SCAN": 33}}, {"transition": "(+3/+2)", "above_the_valence_band_eV": {"HSE06": 2.25, "DD-r²SCAN": 2.77, "r²SCAN": 1.46}, "growth_of_its_distance_from_the_valence_band_meV_per_GPa": {"HSE06": -23, "DD-r²SCAN": -20, "r²SCAN": -15}, "growth_of_its_distance_from_the_conduction_band_meV_per_GPa": {"HSE06": 60, "DD-r²SCAN": 56, "r²SCAN": 49}}], "agreement_of_the_methods": "Each of the defect's volumes and slopes has 3 methods. Of the 37 that aren't close to zero, they differ on the sign of 3 (the biaxial slope for the charge +3 on (0 0 1), the biaxial slope for the charge +2 on (0 0 1) and the shift of (+4/+3) from the valence band), and their range is a median 16% of the largest size. They differ on the order of the charges' volumes.", "series_in_HSE06": {"hydrostatic_pressure": {"volume_change_%": [-1.5, 0.0, 1.5], "pressure_GPa": [2.66, 0.0, -2.47], "band_gap_eV": [2.734, 2.637, 2.543], "charge_+4": {"change_in_formation_energy_meV": [277, 0, -282], "the_same_at_the_conduction_band_meV": [663, 0, -659], "mean_distance_from_C_to_its_2_nearest_O_Å": [1.26, 1.261, 1.262], "mean_distance_from_Ga_to_its_3_nearest_O_Å": [1.845, 1.85, 1.855]}, "charge_+3": {"change_in_formation_energy_meV": [226, 0, -248], "the_same_at_the_conduction_band_meV": [515, 0, -532], "mean_distance_from_C_to_its_2_nearest_O_Å": [1.263, 1.264, 1.263], "mean_distance_from_Ga_to_its_3_nearest_O_Å": [1.859, 1.861, 1.859]}, "charge_+2": {"change_in_formation_energy_meV": [175, 0, -198], "the_same_at_the_conduction_band_meV": [368, 0, -387], "mean_distance_from_C_to_its_2_nearest_O_Å": [1.266, 1.266, 1.266], "mean_distance_from_Ga_to_its_3_nearest_O_Å": [1.875, 1.876, 1.874]}, "(+4/+3)_above_the_valence_band_eV": [2.078, 2.129, 2.162], "(+3/+2)_above_the_valence_band_eV": [2.197, 2.248, 2.298]}, "biaxial_strain_on_(0 0 1)_unless_another_is_named": {"strain_%": [-2.0, -1.0, 0.0, 1.0, 2.0], "stress_GPa": [-5.54, -2.7, 0.0, 2.56, 4.99], "volume_change_per_unit_strain": 1.02, "band_gap_eV": [2.72, 2.685, 2.637, 2.558, 2.467], "rise_of_the_valence_top_beyond_its_mean_slope_meV": [38, 15, 0, 13, 33], "charge_+4": {"plane": ["(0 0 1)", "(0 0 1)", null, "(0 1 0)", "(0 1 0)"], "change_in_formation_energy_meV": [234, 121, 0, -216, -427], "the_same_at_the_conduction_band_meV": [564, 311, 0, -534, -1109], "mean_distance_from_C_to_its_2_nearest_O_Å": [1.259, 1.26, 1.261, 1.261, 1.262], "mean_distance_from_Ga_to_its_3_nearest_O_Å": [1.836, 1.843, 1.85, 1.851, 1.854]}, "charge_+3": {"plane": ["(0 0 1)", "(0 0 1)", null, "(0 1 0)", "(0 1 0)"], "change_in_formation_energy_meV": [80, 47, 0, -204, -444], "the_same_at_the_conduction_band_meV": [328, 189, 0, -442, -956], "mean_distance_from_C_to_its_2_nearest_O_Å": [1.262, 1.263, 1.264, 1.263, 1.263], "mean_distance_from_Ga_to_its_3_nearest_O_Å": [1.852, 1.857, 1.861, 1.857, 1.857]}, "charge_+2": {"plane": ["(0 0 1)", "(0 0 1)", null, "(0 1 0)", "(0 1 0)"], "change_in_formation_energy_meV": [-78, -28, 0, -199, -405], "the_same_at_the_conduction_band_meV": [87, 67, 0, -358, -746], "mean_distance_from_C_to_its_2_nearest_O_Å": [1.265, 1.266, 1.266, 1.266, 1.264], "mean_distance_from_Ga_to_its_3_nearest_O_Å": [1.873, 1.874, 1.876, 1.875, 1.862]}, "(+4/+3)_above_the_valence_band_eV": [1.975, 2.055, 2.129, 2.141, 2.112], "(+3/+2)_above_the_valence_band_eV": [2.09, 2.173, 2.248, 2.252, 2.287]}, "uniaxial_stress_along_[1 1 0]_unless_another_is_named": {"strain_%": [-1.0, 0.0, 1.0], "stress_GPa": [-1.81, 0.0, 1.74], "volume_change_per_unit_strain": 0.35, "band_gap_eV": [2.654, 2.637, 2.612], "rise_of_the_valence_top_beyond_its_mean_slope_meV": [5, 0, 3], "charge_+4": {"direction": ["[1 1 0]", null, "[0 1 -1]"], "change_in_formation_energy_meV": [4, 0, -112], "the_same_at_the_conduction_band_meV": [70, 0, -214], "mean_distance_from_C_to_its_2_nearest_O_Å": [1.261, 1.261, 1.261], "mean_distance_from_Ga_to_its_3_nearest_O_Å": [1.847, 1.85, 1.85]}, "charge_+3": {"direction": ["[1 1 0]", null, "[1 0 1]"], "change_in_formation_energy_meV": [-22, 0, -102], "the_same_at_the_conduction_band_meV": [27, 0, -179], "mean_distance_from_C_to_its_2_nearest_O_Å": [1.263, 1.264, 1.263], "mean_distance_from_Ga_to_its_3_nearest_O_Å": [1.858, 1.861, 1.859]}, "charge_+2": {"direction": ["[1 1 0]", null, "[1 0 1]"], "change_in_formation_energy_meV": [-50, 0, -99], "the_same_at_the_conduction_band_meV": [-17, 0, -150], "mean_distance_from_C_to_its_2_nearest_O_Å": [1.266, 1.266, 1.266], "mean_distance_from_Ga_to_its_3_nearest_O_Å": [1.873, 1.876, 1.874]}, "(+4/+3)_above_the_valence_band_eV": [2.103, 2.129, 2.138], "(+3/+2)_above_the_valence_band_eV": [2.22, 2.248, 2.251]}}, "run_times": ["HSE06 relaxation and search for lower states of the perfect supercell, in the DFT code (160 atoms): 33 s on one H200.", "HSE06 relaxation and search for lower states, in the DFT code, 3 runs (160 atoms): 36 to 44 s each on one H100.", "HSE06 relaxations and searches for lower states under strain of the perfect supercell, in the DFT code (160 atoms): 53 s on one H100.", "HSE06 relaxations and searches for lower states under strain of the perfect supercell, in the DFT code, 5 runs (160 atoms): 51 to 116 s each on one H200.", "HSE06 relaxations and searches for lower states under strain, in the DFT code, 3 runs (160 atoms): 236 to 269 s each on one H100.", "DD-r²SCAN relaxation and search for lower states of the perfect supercell, in the DFT code (160 atoms): 50 s on one H100.", "DD-r²SCAN relaxation and search for lower states, in the DFT code, 3 runs (160 atoms): 49 to 75 s each on one H100.", "r²SCAN relaxation and search for lower states of the perfect supercell, in the DFT code (160 atoms): 91 s on 16 vCPUs (AMD EPYC).", "r²SCAN relaxation and search for lower states, in the DFT code, 3 runs (160 atoms): 177 to 321 s each on 16 vCPUs (Intel Xeon 6975P-C)."]}